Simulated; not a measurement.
{"series": "The ideal strength of fcc crystals in uniaxial strain normal to (1 0 0)", "what_changes": "the crystal", "about": "These values are gathered from the members' own records, and the series may have further members that aren't given here. A pair of members is compared in the methods that have both. The methods disagree on it if two put it in opposite orders, each by more than any stated margin, and it's otherwise too close to tell if one is within that margin. Signs are counted likewise. A percentage is null where the mean size is within the margin. Agreement between methods doesn't show that they're right.", "quantities": [{"quantity": "the peak stress, in GPa", "methods_and_checks": ["The ideal strength is the first peak of the true stress against the engineering strain, along a path that keeps the cell's periodicity and the symmetry that the load leaves. It is an upper bound for a crystal with no defects, and real ones usually fail far below it. Each functional followed its own path in VASP 6.6.1 (a patched build). Values of this sort haven't been checked against measurements."], "members": [{"member": "fcc Al", "note": "In r²SCAN the path becomes unstable at about 21.0% strain and 14.0 GPa, which is 94% of its highest stress, by a soft phonon at q = (0, 0.5, 0). Beyond that the crystal would leave this path. It may fail there, or turn into a less symmetric form that carries more, which wasn't followed.", "r2SCAN": 14.9, "PBEsol": 13.2, "RPBE": 11.8}, {"member": "fcc Cu", "note": "In r²SCAN the path becomes unstable at about 13.8% strain and 19.3 GPa, which is 72% of its highest stress, by a long elastic wave that runs along about (0.7, -0.7, 0) in x, y and z and moves the atoms along (0.7, 0.7, 0). Beyond that the crystal would leave this path. It may fail there, or turn into a less symmetric form that carries more, which wasn't followed.", "r2SCAN": 26.9, "PBEsol": 28.2, "RPBE": 20.7}, {"member": "fcc Ru", "note": "In r²SCAN the path becomes unstable at about 7.3% strain and 29.3 GPa, which is 52% of its highest stress, by a soft phonon at q = (0, 1, 0). Beyond that the crystal would leave this path. It may fail there, or turn into a less symmetric form that carries more, which wasn't followed. At the highest stress, r²SCAN has a state with moments of up to 1.8 μB that is 48.3 meV an atom lower. On the same structure its stress is about 27.7 GPa, against 56.8 without spin.", "r2SCAN": 56.8, "PBEsol": 59.1, "RPBE": 49.7}, {"member": "fcc Rh", "note": "In r²SCAN the path becomes unstable at about 11.6% strain and 34.6 GPa, which is 81% of its highest stress, by a soft phonon at q = (0.5, 1, 0). Beyond that the crystal would leave this path. It may fail there, or turn into a less symmetric form that carries more, which wasn't followed. At the highest stress, r²SCAN has a state with moments of up to 1.28 μB that is 82.0 meV an atom lower. On the same structure its stress is about 35.8 GPa, against 42.4 without spin.", "r2SCAN": 42.4, "PBEsol": 45.4, "RPBE": 36.1}, {"member": "fcc Ir", "note": "In r²SCAN the path becomes unstable at about 11.7% strain and 49.1 GPa, which is 83% of its highest stress, by a soft phonon at q = (0, 0.5, -0.5). Beyond that the crystal would leave this path. It may fail there, or turn into a less symmetric form that carries more, which wasn't followed.", "r2SCAN": 59.4, "PBEsol": 60.7, "RPBE": 51.5}], "agreement": {"margin": 0.2, "all methods": {"on_each_member's_sign": {"agree": 5, "disagree": 0}, "on_each_pair's_order": {"agree": 10, "disagree": 0}}, "PBEsol against r2SCAN": {"on_each_member's_sign": {"agree": 5, "disagree": 0}, "on_each_pair's_order": {"agree": 10, "disagree": 0}, "mean_difference": 1.24, "mean_absolute_difference_as_percent_of_the_mean_size": 4.8, "mean_absolute_difference_in_changes_between_members_as_percent_of_their_mean_size": 8.7}, "RPBE against r2SCAN": {"on_each_member's_sign": {"agree": 5, "disagree": 0}, "on_each_pair's_order": {"agree": 10, "disagree": 0}, "mean_difference": -6.12, "mean_absolute_difference_as_percent_of_the_mean_size": 15.3, "mean_absolute_difference_in_changes_between_members_as_percent_of_their_mean_size": 8.8}}}, {"quantity": "the strain at the peak, in per cent", "methods_and_checks": ["The ideal strength is the first peak of the true stress against the engineering strain, along a path that keeps the cell's periodicity and the symmetry that the load leaves. It is an upper bound for a crystal with no defects, and real ones usually fail far below it. Each functional followed its own path in VASP 6.6.1 (a patched build). Values of this sort haven't been checked against measurements."], "members": [{"member": "fcc Al", "note": "In r²SCAN the path becomes unstable at about 21.0% strain and 14.0 GPa, which is 94% of its highest stress, by a soft phonon at q = (0, 0.5, 0). Beyond that the crystal would leave this path. It may fail there, or turn into a less symmetric form that carries more, which wasn't followed.", "r2SCAN": 30.0, "PBEsol": 33.0, "RPBE": 33.0}, {"member": "fcc Cu", "note": "In r²SCAN the path becomes unstable at about 13.8% strain and 19.3 GPa, which is 72% of its highest stress, by a long elastic wave that runs along about (0.7, -0.7, 0) in x, y and z and moves the atoms along (0.7, 0.7, 0). Beyond that the crystal would leave this path. It may fail there, or turn into a less symmetric form that carries more, which wasn't followed.", "r2SCAN": 33.0, "PBEsol": 33.0, "RPBE": 33.0}, {"member": "fcc Ru", "note": "In r²SCAN the path becomes unstable at about 7.3% strain and 29.3 GPa, which is 52% of its highest stress, by a soft phonon at q = (0, 1, 0). Beyond that the crystal would leave this path. It may fail there, or turn into a less symmetric form that carries more, which wasn't followed. At the highest stress, r²SCAN has a state with moments of up to 1.8 μB that is 48.3 meV an atom lower. On the same structure its stress is about 27.7 GPa, against 56.8 without spin.", "r2SCAN": 27.0, "PBEsol": 27.0, "RPBE": 24.0}, {"member": "fcc Rh", "note": "In r²SCAN the path becomes unstable at about 11.6% strain and 34.6 GPa, which is 81% of its highest stress, by a soft phonon at q = (0.5, 1, 0). Beyond that the crystal would leave this path. It may fail there, or turn into a less symmetric form that carries more, which wasn't followed. At the highest stress, r²SCAN has a state with moments of up to 1.28 μB that is 82.0 meV an atom lower. On the same structure its stress is about 35.8 GPa, against 42.4 without spin.", "r2SCAN": 24.0, "PBEsol": 24.0, "RPBE": 24.0}, {"member": "fcc Ir", "note": "In r²SCAN the path becomes unstable at about 11.7% strain and 49.1 GPa, which is 83% of its highest stress, by a soft phonon at q = (0, 0.5, -0.5). Beyond that the crystal would leave this path. It may fail there, or turn into a less symmetric form that carries more, which wasn't followed.", "r2SCAN": 21.0, "PBEsol": 24.0, "RPBE": 21.0}], "agreement": {"margin": 2.0, "all methods": {"on_each_member's_sign": {"agree": 5, "disagree": 0}, "on_each_pair's_order": {"agree": 7, "disagree": 0, "too_close_to_tell": 3}}, "PBEsol against r2SCAN": {"on_each_member's_sign": {"agree": 5, "disagree": 0}, "on_each_pair's_order": {"agree": 8, "disagree": 0, "too_close_to_tell": 2}, "mean_difference": 1.2, "mean_absolute_difference_as_percent_of_the_mean_size": 4.4, "mean_absolute_difference_in_changes_between_members_as_percent_of_their_mean_size": 30.0}, "RPBE against r2SCAN": {"on_each_member's_sign": {"agree": 5, "disagree": 0}, "on_each_pair's_order": {"agree": 8, "disagree": 0, "too_close_to_tell": 2}, "mean_difference": 0.0, "mean_absolute_difference_as_percent_of_the_mean_size": 4.4, "mean_absolute_difference_in_changes_between_members_as_percent_of_their_mean_size": 40.0}}}]}